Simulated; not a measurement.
{"reaction": "MoOF4 + Zn(C2H5)2 → MoO(C2H5)F3 + Zn(C2H5)F", "what": "Exchange of ligands in the gas: F on Mo changes places with C2H5 on the Zn of Zn(C2H5)2.", "about": "One reaction of two uncharged molecules in the gas. The first is a precursor for atomic layer or chemical vapour deposition, a fragment of one or the product of its earlier exchanges, and the other a co-reactant, etchant, by-product or radical that it may meet. Such reactions run where doses overlap, and are only analogues of those on a surface. The reaction was listed by rule, so the same pair may react faster in another way, and its molecules may never have been made. Each is taken as a monomer, though some, such as BH3 and many of Al's, dimerise. Formulas show which atoms are joined, and no multiple bonds.", "method": {"program": "PySCF 2.15.1, in Gaussian basis sets with density fitting. Elements beyond Kr have scalar-relativistic core potentials, and lighter ones no relativity.", "search": "The learned potential OrbMol-v2 searched each molecule's shapes, conformers and spins. It sought the path from random guesses with the bonds half made, and by drawing the free molecules together, and followed each saddle down on both sides. Isomers of one complex are taken to interconvert freely.", "structures": "The lowest few forms of each molecule and the lowest path's saddles were relaxed in ωB97X-D3(BJ), in def2-TZVP with def2-SVP on C and H. So were that path's intermediates, and the reactants' complex and the deepest one where the potential binds them by over 34 kJ/mol, in one whole spin. That functional also gave the harmonic vibrations (by finite differences), the dipoles, the Mayer bond orders and the Hirshfeld charges, whose free atoms are spherical, spin-restricted Hartree–Fock ones. A structure that is marked as repeated is ωB97X-V's instead, as are its vibrations.", "energies": "Single points on those structures in def2-TZVPD, with no counterpoise correction. ωB97M-V is the main method, and each molecule has the spin that is lowest in it. Open shells are unrestricted, and so is a singlet saddle, pair's complex or molecule with a partly filled d shell, where ωB97X-D3(BJ) finds that lower. Those states were tested for stability only in that functional, from which the others start. The d⁰ molecules of Cr, Ru and Os were tested too, unless a doubt says otherwise, but are taken as open shells only where all four functionals prefer that by 8 kJ/mol or more, since exact exchange favours it. Other singlet molecules are restricted and untested. r²SCAN has no exact exchange, and usually puts barriers too low. Spin–orbit coupling is left out, but for the levels of free O, OH and halogen atoms, which are from separate first-order PBE0 runs in our DFT code.", "CCSD(T)": "On restricted Hartree–Fock orbitals with a frozen core, in def2-TZVPP, plus MP2's change on going to def2-QZVPP. It isn't extrapolated to a complete basis. Transition metals' outer s and p shells, and the d shells of Ga to Br and In to I, are correlated in these valence bases with no counterpoise correction, which overbinds their saddles and complexes (by up to 26 kJ/mol, or 39%, in a few tests in MP2).", "thermal_terms": "Ideal gases at 1 bar, of rigid rotors with unscaled harmonic vibrations, each in one conformer. The entropy of modes under about 100 cm⁻¹ is damped by Grimme's formula. All the methods share these terms."}, "known_errors": ["Against measurements on small molecules, ωB97M-V missed three of our five marks. Its reaction enthalpies are off by 7 kJ/mol on average (8%) in 27 cases with no transition metal, which passed, and by 20 (24%) in 14 with one, which missed. Its 16 rates of abstraction are off threefold on average, which passed. Its 12 other rates are off twentyfold, and their changes between like cases by 106%, which missed. The worst are its only two of transition metals: Ti(NMe2)4 with NH3 is ten million times too slow, for no known reason, and Fe(CO)4 with H2, which changes spin, 20,000 times too fast. Its 20 activation energies are off by 7 kJ/mol (42%), which missed. In that order CCSD(T), which lacks that Ti case, is off by 6%, 16%, elevenfold, eightfold and 21%. Four more cases have no calculated rate. Nearly all the rates are of silanes and germanes, and none is of Mo, W, Ru, Rh or Ir, nor of an exchange between centres, a silylation, an addition to an oxo or a transfer of O.", "In 47 random cases with a rate, most of them small, a separate search from other random starts gave one over ten times higher in 1 (2%), by 300,000 times, and over ten times lower in 2.", "DFT refines only the potential's lowest saddle for a stage, unless that fails. "], "molecules": {"MoOF4": {"spin": "singlet", "reacting_bonds": ["Mo–F 1.84 Å, order 0.90"], "charges_e": ["Mo +1.13"], "dipole_D": 0.24, "symmetry_number": 4}, "Zn(C2H5)2": {"spin": "singlet", "reacting_bonds": ["Zn–C 1.96 Å, order 0.97"], "charges_e": ["Zn +0.48"], "dipole_D": 0.13, "symmetry_number": 2}, "MoO(C2H5)F3": {"spin": "singlet", "reacting_bonds": ["Mo–C 2.11 Å, order 1.04"], "charges_e": ["Mo +1.02"], "dipole_D": 2.37, "symmetry_number": 1}, "Zn(C2H5)F": {"spin": "singlet", "reacting_bonds": ["Zn–F 1.76 Å, order 0.79"], "charges_e": ["Zn +0.56"], "dipole_D": 2.9, "symmetry_number": 1}}, "reaction_enthalpy_at_298_K_kJ_mol": {"ωB97M-V": -14.4, "PW6B95-D3(BJ)": -16.5, "PBE0-D3(BJ)": -12.0, "r²SCAN-D4": -1.8, "CCSD(T)": -13.1, "range": "14.7 kJ/mol, 127% of their mean size", "signs": "too near zero to tell"}, "of_which_zero_point_kJ_mol": 1.8, "reaction_entropy_at_298_K_J_mol_K": 2.5, "ωB97M-V_reaction_free_energy_at_1_bar_kJ_mol": {"100 °C": -15.6, "200 °C": -16.3, "300 °C": -17.1, "400 °C": -18.0}, "paths": [{"whole_spin": "singlet", "tries": 216, "path": "The lowest that one search found, which DFT didn't confirm whole, so it has no rate. A lower one may exist.", "another_search": "Those tries were in two searches, of which the other gave a path that DFT didn't confirm whole.", "stages": [{"repeated": "So it was repeated in ωB97X-V, which gave any structure and vibrations here.", "no_saddle_in_DFT": "The potential has one between the reactants' complex and the products' complex. DFT converged no saddle from it.", "electronic_energy_of_the_potentials_saddle_over_the_free_reactants_kJ_mol": {"ωB97M-V": -4.8, "PW6B95-D3(BJ)": -13.3, "PBE0-D3(BJ)": 6.5, "r²SCAN-D4": -1.6, "range": "19.8 kJ/mol, of values near zero", "signs": "differ"}}], "lowest_complexes_found": [{"what": "the products' complex", "enthalpy_over_the_free_reactants_at_298_K_kJ_mol": {"ωB97M-V": -112.9, "PW6B95-D3(BJ)": -114.9, "PBE0-D3(BJ)": -94.0, "r²SCAN-D4": -97.3, "range": "20.9 kJ/mol, 20% of their mean size", "signs": "agree"}, "entropy_at_298_K_J_mol_K": -168.5, "parting": ["Mo–F 2.15 Å, order 0.40", "Zn–C 3.93 Å, order 0.00"], "forming": ["Mo–C 2.09 Å, order 1.14", "Zn–F 1.97 Å, order 0.35"], "other_bonds_between_the_two": ["F–Zn 2.09 Å, order 0.23"], "charge_on_the_first_reactants_atoms_e": -0.32}, {"what": "the reactants' complex", "enthalpy_over_the_free_reactants_at_298_K_kJ_mol": {"ωB97M-V": -26.6, "PW6B95-D3(BJ)": -28.6, "PBE0-D3(BJ)": -20.8, "r²SCAN-D4": -27.5, "range": "7.8 kJ/mol, 30% of their mean size", "signs": "agree"}, "entropy_at_298_K_J_mol_K": -166.2, "parting": ["Mo–F 1.86 Å, order 0.82", "Zn–C 1.99 Å, order 0.84"], "forming": ["Mo–C 2.95 Å, order 0.19", "Zn–F 2.55 Å, order 0.04"], "charge_on_the_first_reactants_atoms_e": 0.0}]}], "run_times": ["search over shapes, conformers and spins, with the learned potential OrbMol-v2, 4 runs (6 to 15 atoms): 17 to 36 s each on 4 vCPUs (AMD EPYC).", "ωB97X-D3(BJ) relaxations and vibrations, and single points in four functionals, in PySCF, 3 runs (6 to 15 atoms): 175 to 557 s each on 8 vCPUs (AMD EPYC).", "ωB97X-D3(BJ) relaxations and vibrations, and single points in four functionals, in PySCF (9 atoms): 162 s on 4 vCPUs (AMD EPYC).", "search for a reaction's path, with the learned potential OrbMol-v2, 2 runs (21 atoms): 991 to 1,384 s each on 16 vCPUs (AMD EPYC).", "ωB97X-D3(BJ) saddle search and vibrations, and single points in four functionals, in PySCF, 3 runs (21 atoms): 5,832 to 28,845 s each on 16 vCPUs (AMD EPYC, Intel Xeon).", "ωB97X-D3(BJ) relaxation of a complex, its vibrations, and single points in four functionals, in PySCF, 5 runs (21 atoms): 2,173 to 4,420 s each on 16 vCPUs (AMD EPYC, Intel Xeon).", "ωB97X-V relaxation of a complex, its vibrations, and single points in four functionals, in PySCF (21 atoms): 8,373 s on 32 vCPUs (AMD EPYC).", "ωB97X-V saddle search and vibrations, and single points in four functionals, in PySCF (21 atoms): 36,062 s on 32 vCPUs (AMD EPYC).", "CCSD(T) in a triple-zeta basis, and MP2 in that and a quadruple-zeta one, in PySCF, 2 runs (6 to 9 atoms): 430 to 485 s each on 8 vCPUs (AMD EPYC).", "CCSD(T) in a triple-zeta basis, and MP2 in that and a quadruple-zeta one, in PySCF, 2 runs (12 to 15 atoms): 1,568 to 1,876 s each on 16 vCPUs (AMD EPYC)."]}